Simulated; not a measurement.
{"reaction": "PtCl2(CO)2 + In(CH3)3 → Pt(CH3)Cl(CO)2 + In(CH3)2Cl", "what": "Exchange of ligands in the gas: Cl on Pt changes places with CH3 on the In of In(CH3)3.", "about": "One reaction of two uncharged molecules in the gas. The first is a precursor for atomic layer or chemical vapour deposition, a fragment of one or the product of its earlier exchanges, and the other a co-reactant, etchant, by-product or radical that it may meet. Such reactions run where doses overlap, and are only analogues of those on a surface. The reaction was listed by rule, so the same pair may react faster in another way, and its molecules may never have been made. Each is taken as a monomer, though some, such as BH3 and many of Al's, dimerise. Formulas show which atoms are joined, and no multiple bonds.", "method": {"program": "PySCF 2.15.1, in Gaussian basis sets with density fitting. Elements beyond Kr have scalar-relativistic core potentials, and lighter ones no relativity.", "search": "The learned potential OrbMol-v2 searched each molecule's shapes, conformers and spins. It sought the path from random guesses with the bonds half made, and by drawing the free molecules together, and followed each saddle down on both sides. Isomers of one complex are taken to interconvert freely.", "structures": "The lowest few forms of each molecule and the lowest path's saddles were relaxed in ωB97X-D3(BJ), in def2-TZVP with def2-SVP on C and H. So were that path's intermediates, and the reactants' complex and the deepest one where the potential binds them by over 34 kJ/mol, in one whole spin. That functional also gave the harmonic vibrations (by finite differences), the dipoles, the Mayer bond orders and the Hirshfeld charges, whose free atoms are spherical, spin-restricted Hartree–Fock ones.", "energies": "Single points on those structures in def2-TZVPD, with no counterpoise correction. ωB97M-V is the main method, and each molecule has the spin that is lowest in it. Open shells are unrestricted, and so is a singlet saddle, pair's complex or molecule with a partly filled d shell, where ωB97X-D3(BJ) finds that lower. Those states were tested for stability only in that functional, from which the others start. The d⁰ molecules of Cr, Ru and Os were tested too, unless a doubt says otherwise, but are taken as open shells only where all four functionals prefer that by 8 kJ/mol or more, since exact exchange favours it. Other singlet molecules are restricted and untested. r²SCAN has no exact exchange, and usually puts barriers too low. Spin–orbit coupling is left out, but for the levels of free O, OH and halogen atoms, which are from separate first-order PBE0 runs in our DFT code.", "CCSD(T)": "On restricted Hartree–Fock orbitals with a frozen core, in def2-TZVPP, plus MP2's change on going to def2-QZVPP. It isn't extrapolated to a complete basis. Transition metals' outer s and p shells, and the d shells of Ga to Br and In to I, are correlated in these valence bases with no counterpoise correction, which overbinds their saddles and complexes (by up to 26 kJ/mol, or 39%, in a few tests in MP2).", "thermal_terms": "Ideal gases at 1 bar, of rigid rotors with unscaled harmonic vibrations, each in one conformer. The entropy of modes under about 100 cm⁻¹ is damped by Grimme's formula. All the methods share these terms.", "rates": "Transition-state theory from the free reactants over each saddle, with Eckart's tunnelling. That is in series with their meeting, as hard spheres 5 Å across, and with the products' parting, by detailed balance with such a meeting (or for a single product, with its falling apart at kT/h). They're forward rates, in the limit of high pressure, with any complex in a steady state. An error of 10 kJ/mol changes one eightfold at 300 °C. The shared entropies' error can be tenfold too, and isn't in the spread."}, "known_errors": ["Against measurements on small molecules, ωB97M-V missed three of our five marks. Its reaction enthalpies are off by 7 kJ/mol on average (8%) in 27 cases with no transition metal, which passed, and by 20 (24%) in 14 with one, which missed. Its 16 rates of abstraction are off threefold on average, which passed. Its 12 other rates are off twentyfold, and their changes between like cases by 106%, which missed. The worst are its only two of transition metals: Ti(NMe2)4 with NH3 is ten million times too slow, for no known reason, and Fe(CO)4 with H2, which changes spin, 20,000 times too fast. Its 20 activation energies are off by 7 kJ/mol (42%), which missed. In that order CCSD(T), which lacks that Ti case, is off by 6%, 16%, elevenfold, eightfold and 21%. Four more cases have no calculated rate. Nearly all the rates are of silanes and germanes, and none is of Mo, W, Ru, Rh or Ir, nor of an exchange between centres, a silylation, an addition to an oxo or a transfer of O.", "In 47 random cases with a rate, most of them small, a separate search from other random starts gave one over ten times higher in 1 (2%), by 300,000 times, and over ten times lower in 2.", "DFT refines only the potential's lowest saddle for a stage, unless that fails. "], "molecules": {"PtCl2(CO)2": {"spin": "singlet", "reacting_bonds": ["Pt–Cl 2.28 Å, order 0.81"], "charges_e": ["Pt +0.33"], "dipole_D": 5.68, "symmetry_number": 2}, "In(CH3)3": {"spin": "singlet", "reacting_bonds": ["In–C 2.15 Å, order 1.03"], "charges_e": ["In +0.60"], "dipole_D": 0.01, "symmetry_number": 6}, "Pt(CH3)Cl(CO)2": {"spin": "singlet", "reacting_bonds": ["Pt–C 2.07 Å, order 0.87"], "charges_e": ["Pt +0.30"], "dipole_D": 3.94, "symmetry_number": 1}, "In(CH3)2Cl": {"spin": "singlet", "reacting_bonds": ["In–Cl 2.36 Å, order 0.92"], "charges_e": ["In +0.62"], "dipole_D": 3.84, "symmetry_number": 2}}, "reaction_enthalpy_at_298_K_kJ_mol": {"ωB97M-V": -99.2, "PW6B95-D3(BJ)": -98.9, "PBE0-D3(BJ)": -98.0, "r²SCAN-D4": -99.2, "CCSD(T)": -101.1, "range": "3.1 kJ/mol, 3% of their mean size", "signs": "agree"}, "of_which_zero_point_kJ_mol": 5.4, "reaction_entropy_at_298_K_J_mol_K": -0.7, "ωB97M-V_reaction_free_energy_at_1_bar_kJ_mol": {"100 °C": -99.0, "200 °C": -99.0, "300 °C": -99.0, "400 °C": -98.9}, "paths": [{"whole_spin": "singlet", "tries": 128, "path": "The lowest found. A lower one may exist.", "stages": [{"saddle_between": "the reactants' complex and the products' complex, by descents in DFT", "imaginary_mode_cm-1": "162i", "enthalpy_over_the_free_reactants_at_298_K_kJ_mol": {"ωB97M-V": 22.5, "PBE0-D3(BJ)": 23.9, "r²SCAN-D4": 19.3, "range": "4.6 kJ/mol, 21% of their mean size", "signs": "agree"}, "of_which_zero_point_kJ_mol": 4.5, "entropy_at_298_K_J_mol_K": -191.4, "parting": ["Pt–Cl 2.45 Å, order 0.57", "In–C 2.33 Å, order 0.70"], "forming": ["Pt–C 2.53 Å, order 0.24", "In–Cl 2.59 Å, order 0.31"], "charge_on_the_first_reactants_atoms_e": 0.12, "structure_Å": "Pt 0.00 0.00 0.00; C 0.10 -1.19 -1.48; O 0.15 -1.93 -2.33; C 0.41 1.58 -0.96; O 0.67 2.55 -1.50; Cl -0.24 1.41 1.80; Cl -1.75 -1.48 0.87; In 0.49 -2.28 1.90; C 2.15 -0.93 0.96; H 2.70 -1.49 1.74; H 2.61 -1.24 0.01; H 2.38 0.12 1.18; C 0.27 -1.74 3.94; H 0.06 -0.66 4.01; H 1.19 -1.96 4.51; H -0.56 -2.29 4.40; C 0.71 -4.13 0.84; H 0.58 -3.98 -0.24; H 1.71 -4.56 1.01; H -0.04 -4.87 1.17"}], "lowest_complexes_found": [{"what": "the products' complex", "enthalpy_over_the_free_reactants_at_298_K_kJ_mol": {"ωB97M-V": -168.0, "PW6B95-D3(BJ)": -162.0, "PBE0-D3(BJ)": -159.2, "r²SCAN-D4": -158.9, "range": "9.1 kJ/mol, 6% of their mean size", "signs": "agree"}, "entropy_at_298_K_J_mol_K": -174.1, "parting": ["Pt–Cl 3.29 Å, order 0.12", "In–C 4.16 Å, order 0.00"], "forming": ["Pt–C 2.07 Å, order 0.91", "In–Cl 2.43 Å, order 0.71"], "other_bonds_between_the_two": ["Cl–In 2.68 Å, order 0.32"], "charge_on_the_first_reactants_atoms_e": -0.02}, {"what": "the reactants' complex", "enthalpy_over_the_free_reactants_at_298_K_kJ_mol": {"ωB97M-V": -37.5, "PW6B95-D3(BJ)": -33.4, "PBE0-D3(BJ)": -31.4, "r²SCAN-D4": -32.2, "range": "6.1 kJ/mol, 18% of their mean size", "signs": "agree"}, "entropy_at_298_K_J_mol_K": -178.2, "parting": ["Pt–Cl 2.30 Å, order 0.69", "In–C 2.17 Å, order 0.99"], "forming": ["Pt–C 3.30 Å, order 0.07", "In–Cl 2.82 Å, order 0.24"], "charge_on_the_first_reactants_atoms_e": 0.25}]}], "rates": {"°C": [100, 200, 300, 400], "log10_rate_constant_cm3_per_molecule_and_s": {"ωB97M-V": [-19.6, -18.8, -18.3, -17.9], "PBE0-D3(BJ)": [-19.8, -19.0, -18.4, -18.0], "r²SCAN-D4": [-19.2, -18.5, -18.0, -17.7], "range": [0.6, 0.5, 0.4, 0.3]}, "ωB97M-V_log10_chance_per_collision": [-10.0, -9.2, -8.7, -8.4], "ωB97M-V_limited_at_300_°C_by": "a saddle", "ωB97M-V_tunnelling_factor_at_the_highest_saddle": [1.0, 1.0, 1.0, 1.0]}, "doubts": ["Some of these results are doubtful; see the notes after them."], "notes_on_the_results": {"doubts": ["The singlet saddle didn't converge in PW6B95-D3(BJ)."]}, "run_times": ["search over shapes, conformers and spins, with the learned potential OrbMol-v2, 4 runs (7 to 13 atoms): 17 to 28 s each on 4 vCPUs (AMD EPYC, Intel Xeon).", "ωB97X-D3(BJ) relaxations and vibrations, and single points in four functionals, in PySCF (7 atoms): 2,332 s on 16 vCPUs (AMD EPYC).", "ωB97X-D3(BJ) relaxations and vibrations, and single points in four functionals, in PySCF, 2 runs (10 to 13 atoms): 224 to 356 s each on 4 vCPUs (AMD EPYC).", "ωB97X-D3(BJ) relaxations and vibrations, and single points in four functionals, in PySCF (10 atoms): 328 s on 8 vCPUs (AMD EPYC).", "search for a reaction's path, with the learned potential OrbMol-v2, 2 runs (20 atoms): 696 to 776 s each on 16 vCPUs (AMD EPYC).", "ωB97X-D3(BJ) saddle search and vibrations, and single points in four functionals, in PySCF (20 atoms): 7,487 s on 16 vCPUs (AMD EPYC).", "ωB97X-D3(BJ) relaxation of a complex, its vibrations, and single points in four functionals, in PySCF, 2 runs (20 atoms): 3,115 to 3,451 s each on 16 vCPUs (AMD EPYC).", "CCSD(T) in a triple-zeta basis, and MP2 in that and a quadruple-zeta one, in PySCF, 2 runs (7 to 10 atoms): 822 to 1,500 s each on 16 vCPUs (AMD EPYC).", "CCSD(T) in a triple-zeta basis, and MP2 in that and a quadruple-zeta one, in PySCF, 2 runs (10 to 13 atoms): 387 to 517 s each on 8 vCPUs (AMD EPYC)."]}